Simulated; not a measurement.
{"formula": "Ti2Mn3Al", "space_group": "P6_3/mmc", "property": "altermagnetism and spin splitting", "method": {"name": "r²SCAN", "program": "dft", "known_error": "Its classing of a given order agreed with a second analysis for all 137 antiferromagnets in our tests, so it is as sure as the calculated order and structure."}, "notes": ["The remaining notes are on the crystal's structure and ground state.", "A non-collinear magnetic order, of which none was calculated, may be lower.", "r²SCAN can give a metal moments that are too large, or that the real one lacks, and can choose the wrong order."], "caution": "The crystal's structure or ground state is in some doubt; see the notes after the results.", "values": {"is_altermagnet": false, "largest_spin_moment_within_a_sphere_μB": 2.86}, "structure": {"cell": {"a": 4.994, "c": 8.134}, "sites": [["Ti", "4f", "1/3", "2/3", 0.0681], ["Mn", "6h", 0.8273, 0.6546, 0.25], ["Al", "2a", 0, 0, 0]], "relaxed_in": "r²SCAN", "starting_structure": "a guess, made by putting other elements into a known structure and scaling its cell"}, "ground_state": {"method": "r²SCAN", "program": "dft", "energy_above_hull_meV_per_atom": 50, "magnetic_order": "antiferromagnetic"}, "notes_on_the_results": {"notes": ["In the calculated order, spins are opposed in 2/3 of the Mn–Mn pairs at 2.41 Å and in 2/3 at 2.59 Å. The real crystal's pattern can be another.", "It isn't an altermagnet, since an inversion takes one spin's atoms to the other's, which makes the two spins' bands the same at every k-point. None of the orders that were searched is one.", "The remaining notes are on the crystal's structure and ground state.", "In its magnetic order, a distortion strains the crystal by up to 3.0% and shifts atoms by up to 0.04 Å, which is averaged out in the structure that is given."]}}